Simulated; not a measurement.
{"series": "The (101) films of Mo2N (fcc metal with ordered N in half of its octahedral holes) with both faces ending in Mo that, as cut, lies 0.94 Å above the next layer, of Mo and N", "what_changes": "the thickness", "about": "These values are gathered from the members' own records, and the series may have further members that aren't given here. A pair of members is compared in the methods that have both. The methods disagree on it if two put it in opposite orders, each by more than any stated margin, and it's otherwise too close to tell if one is within that margin. Signs are counted likewise. A percentage is null where the mean size is within the margin. Agreement between methods doesn't show that they're right.", "quantities": [{"quantity": "the ballistic conductance per area along [010], in 1/(fΩ m²)", "methods_and_checks": [{"for": ["0.37 nm, of Mo4N2"], "about": "Plane-wave DFT in VASP, for perfect, free-standing cuts through the crystal, relaxed in r²SCAN in their shortest repeat, and scaled to each other method's lattice. Sizes are nominal. The ballistic conductance counts the open channels at 300 K, and isn't a resistivity. It hasn't been checked against measurements."}, {"for": ["0.75 nm, of Mo8N4", "1.12 nm, of Mo12N6"], "about": "Plane-wave DFT in VASP, for perfect, free-standing cuts through the crystal, relaxed in r²SCAN in their shortest repeat, and scaled to each other method's lattice. PBEsol+SOC has spin–orbit coupling. Sizes are nominal. The ballistic conductance counts the open channels at 300 K, and isn't a resistivity. It hasn't been checked against measurements."}], "members": [{"member": "0.37 nm, of Mo4N2", "note": "It has moments in r²SCAN, unlike the bulk in these runs. r²SCAN tends to overestimate a metal's moments, so they may be too large or spurious.", "r²SCAN": 0.64, "PBEsol": 0.643, "RPBE": 0.642}, {"member": "0.75 nm, of Mo8N4", "r²SCAN": 0.531, "PBEsol": 0.518, "RPBE": 0.52, "PBEsol+SOC": 0.485}, {"member": "1.12 nm, of Mo12N6", "r²SCAN": 0.432, "PBEsol": 0.429, "RPBE": 0.42, "PBEsol+SOC": 0.415}], "agreement": {"margin": 0.03, "all methods": {"on_each_member's_sign": {"agree": 3, "disagree": 0}, "on_each_pair's_order": {"agree": 3, "disagree": 0}}, "PBEsol against r²SCAN": {"on_each_member's_sign": {"agree": 3, "disagree": 0}, "on_each_pair's_order": {"agree": 3, "disagree": 0}, "mean_difference": -0.00433, "mean_absolute_difference_as_percent_of_the_mean_size": 1.2, "mean_absolute_difference_in_changes_between_members_as_percent_of_their_mean_size": 7.7}, "RPBE against r²SCAN": {"on_each_member's_sign": {"agree": 3, "disagree": 0}, "on_each_pair's_order": {"agree": 3, "disagree": 0}, "mean_difference": -0.007, "mean_absolute_difference_as_percent_of_the_mean_size": 1.6, "mean_absolute_difference_in_changes_between_members_as_percent_of_their_mean_size": 6.7}, "PBEsol+SOC against r²SCAN": {"on_each_member's_sign": {"agree": 2, "disagree": 0}, "on_each_pair's_order": {"agree": 1, "disagree": 0}, "mean_difference": -0.0315, "mean_absolute_difference_as_percent_of_the_mean_size": 6.5, "mean_absolute_difference_in_changes_between_members_as_percent_of_their_mean_size": 29.3}}}, {"quantity": "the ballistic conductance per area along [1-1-1], in 1/(fΩ m²)", "methods_and_checks": [{"for": ["0.37 nm, of Mo4N2"], "about": "Plane-wave DFT in VASP, for perfect, free-standing cuts through the crystal, relaxed in r²SCAN in their shortest repeat, and scaled to each other method's lattice. Sizes are nominal. The ballistic conductance counts the open channels at 300 K, and isn't a resistivity. It hasn't been checked against measurements."}, {"for": ["0.75 nm, of Mo8N4", "1.12 nm, of Mo12N6"], "about": "Plane-wave DFT in VASP, for perfect, free-standing cuts through the crystal, relaxed in r²SCAN in their shortest repeat, and scaled to each other method's lattice. PBEsol+SOC has spin–orbit coupling. Sizes are nominal. The ballistic conductance counts the open channels at 300 K, and isn't a resistivity. It hasn't been checked against measurements."}], "members": [{"member": "0.37 nm, of Mo4N2", "note": "It has moments in r²SCAN, unlike the bulk in these runs. r²SCAN tends to overestimate a metal's moments, so they may be too large or spurious.", "r²SCAN": 0.862, "PBEsol": 1.24, "RPBE": 0.955}, {"member": "0.75 nm, of Mo8N4", "r²SCAN": 0.561, "PBEsol": 0.568, "RPBE": 0.561, "PBEsol+SOC": 0.552}, {"member": "1.12 nm, of Mo12N6", "r²SCAN": 0.374, "PBEsol": 0.419, "RPBE": 0.38, "PBEsol+SOC": 0.408}], "agreement": {"margin": 0.03, "all methods": {"on_each_member's_sign": {"agree": 3, "disagree": 0}, "on_each_pair's_order": {"agree": 3, "disagree": 0}}, "PBEsol against r²SCAN": {"on_each_member's_sign": {"agree": 3, "disagree": 0}, "on_each_pair's_order": {"agree": 3, "disagree": 0}, "mean_difference": 0.143, "mean_absolute_difference_as_percent_of_the_mean_size": 23.9, "mean_absolute_difference_in_changes_between_members_as_percent_of_their_mean_size": 76.0}, "RPBE against r²SCAN": {"on_each_member's_sign": {"agree": 3, "disagree": 0}, "on_each_pair's_order": {"agree": 3, "disagree": 0}, "mean_difference": 0.033, "mean_absolute_difference_as_percent_of_the_mean_size": 5.5, "mean_absolute_difference_in_changes_between_members_as_percent_of_their_mean_size": 19.1}, "PBEsol+SOC against r²SCAN": {"on_each_member's_sign": {"agree": 2, "disagree": 0}, "on_each_pair's_order": {"agree": 1, "disagree": 0}, "mean_difference": 0.0125, "mean_absolute_difference_as_percent_of_the_mean_size": 4.6, "mean_absolute_difference_in_changes_between_members_as_percent_of_their_mean_size": 23.0}}}, {"quantity": "the excess energy over the bulk and any surplus element, for the nominal surface, as a mean of both faces, in J/m²", "methods_and_checks": [{"for": ["0.37 nm, of Mo4N2"], "about": "Plane-wave DFT in VASP, for perfect, free-standing cuts through the crystal, relaxed in r²SCAN in their shortest repeat, and scaled to each other method's lattice. Sizes are nominal. The ballistic conductance counts the open channels at 300 K, and isn't a resistivity. It hasn't been checked against measurements."}, {"for": ["0.75 nm, of Mo8N4", "1.12 nm, of Mo12N6"], "about": "Plane-wave DFT in VASP, for perfect, free-standing cuts through the crystal, relaxed in r²SCAN in their shortest repeat, and scaled to each other method's lattice. PBEsol+SOC has spin–orbit coupling. Sizes are nominal. The ballistic conductance counts the open channels at 300 K, and isn't a resistivity. It hasn't been checked against measurements."}], "members": [{"member": "0.37 nm, of Mo4N2", "note": "It has moments in r²SCAN, unlike the bulk in these runs. r²SCAN tends to overestimate a metal's moments, so they may be too large or spurious.", "r²SCAN": 2.92, "PBEsol": 3.13, "RPBE": 2.52}, {"member": "0.75 nm, of Mo8N4", "r²SCAN": 2.91, "PBEsol": 3.08, "RPBE": 2.48}, {"member": "1.12 nm, of Mo12N6", "r²SCAN": 2.86, "PBEsol": 3.05, "RPBE": 2.44}], "agreement": {"margin": 0.03, "all methods": {"on_each_member's_sign": {"agree": 3, "disagree": 0}, "on_each_pair's_order": {"agree": 1, "disagree": 0, "too_close_to_tell": 2}}, "PBEsol against r²SCAN": {"on_each_member's_sign": {"agree": 3, "disagree": 0}, "on_each_pair's_order": {"agree": 1, "disagree": 0, "too_close_to_tell": 2}, "mean_difference": 0.19, "mean_absolute_difference_as_percent_of_the_mean_size": 6.6, "mean_absolute_difference_in_changes_between_members_as_percent_of_their_mean_size": 66.7}, "RPBE against r²SCAN": {"on_each_member's_sign": {"agree": 3, "disagree": 0}, "on_each_pair's_order": {"agree": 2, "disagree": 0, "too_close_to_tell": 1}, "mean_difference": -0.417, "mean_absolute_difference_as_percent_of_the_mean_size": 14.4, "mean_absolute_difference_in_changes_between_members_as_percent_of_their_mean_size": 50.0}}}]}